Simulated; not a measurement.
{"reaction": "IrH(PF3)3 + SiH4 → IrH2(SiH3)(PF3)3", "what": "Oxidative addition in the gas: the metal inserts into the Si–H bond of SiH4.", "about": "One reaction of two uncharged molecules in the gas. The first is a precursor for atomic layer or chemical vapour deposition, a fragment of one or the product of its earlier exchanges, and the other a co-reactant, etchant, by-product or radical that it may meet. Such reactions run where doses overlap, and are only analogues of those on a surface. The reaction was listed by rule, so the same pair may react faster in another way, and its molecules may never have been made. Each is taken as a monomer, though some, such as BH3 and many of Al's, dimerise. Formulas show which atoms are joined, and no multiple bonds.", "method": {"program": "PySCF 2.15.1, in Gaussian basis sets with density fitting. Elements beyond Kr have scalar-relativistic core potentials, and lighter ones no relativity.", "search": "The learned potential OrbMol-v2 searched each molecule's shapes, conformers and spins. It sought the path from random guesses with the bonds half made, and by drawing the free molecules together, and followed each saddle down on both sides. Isomers of one complex are taken to interconvert freely.", "structures": "The lowest few forms of each molecule and the lowest path's saddles were relaxed in ωB97X-D3(BJ), in def2-TZVP with def2-SVP on C and H. So were that path's intermediates, and the reactants' complex and the deepest one where the potential binds them by over 34 kJ/mol, in one whole spin. That functional also gave the harmonic vibrations (by finite differences), the dipoles, the Mayer bond orders and the Hirshfeld charges, whose free atoms are spherical, spin-restricted Hartree–Fock ones.", "energies": "Single points on those structures in def2-TZVPD, with no counterpoise correction. ωB97M-V is the main method, and each molecule has the spin that is lowest in it. Open shells are unrestricted, and so is a singlet saddle, pair's complex or molecule with a partly filled d shell, where ωB97X-D3(BJ) finds that lower. Those states were tested for stability only in that functional, from which the others start. The d⁰ molecules of Cr, Ru and Os were tested too, unless a doubt says otherwise, but are taken as open shells only where all four functionals prefer that by 8 kJ/mol or more, since exact exchange favours it. Other singlet molecules are restricted and untested. r²SCAN has no exact exchange, and usually puts barriers too low. Spin–orbit coupling is left out, but for the levels of free O, OH and halogen atoms, which are from separate first-order PBE0 runs in our DFT code.", "thermal_terms": "Ideal gases at 1 bar, of rigid rotors with unscaled harmonic vibrations, each in one conformer. The entropy of modes under about 100 cm⁻¹ is damped by Grimme's formula. All the methods share these terms.", "rates": "Transition-state theory from the free reactants over each saddle, with Eckart's tunnelling. That is in series with their meeting, as hard spheres 5 Å across, and with the products' parting, by detailed balance with such a meeting (or for a single product, with its falling apart at kT/h). They're forward rates, in the limit of high pressure, with any complex in a steady state. An error of 10 kJ/mol changes one eightfold at 300 °C. The shared entropies' error can be tenfold too, and isn't in the spread."}, "known_errors": ["Against measurements on small molecules, ωB97M-V missed three of our five marks. Its reaction enthalpies are off by 7 kJ/mol on average (8%) in 27 cases with no transition metal, which passed, and by 20 (24%) in 14 with one, which missed. Its 16 rates of abstraction are off threefold on average, which passed. Its 12 other rates are off twentyfold, and their changes between like cases by 106%, which missed. The worst are its only two of transition metals: Ti(NMe2)4 with NH3 is ten million times too slow, for no known reason, and Fe(CO)4 with H2, which changes spin, 20,000 times too fast. Its 20 activation energies are off by 7 kJ/mol (42%), which missed. In that order CCSD(T), which lacks that Ti case, is off by 6%, 16%, elevenfold, eightfold and 21%. Four more cases have no calculated rate. Nearly all the rates are of silanes and germanes, and none is of Mo, W, Ru, Rh or Ir, nor of an exchange between centres, a silylation, an addition to an oxo or a transfer of O.", "In 47 random cases with a rate, most of them small, a separate search from other random starts gave one over ten times higher in 1 (2%), by 300,000 times, and over ten times lower in 2.", "DFT refines only the potential's lowest saddle for a stage, unless that fails. "], "molecules": {"IrH(PF3)3": {"spin": "singlet", "charges_e": ["Ir -0.23"], "dipole_D": 0.33, "symmetry_number": 1}, "SiH4": {"spin": "singlet", "reacting_bonds": ["Si–H 1.48 Å, order 0.96"], "charges_e": ["Si +0.29"], "dipole_D": 0.0, "symmetry_number": 12}, "IrH2(SiH3)(PF3)3": {"spin": "singlet", "reacting_bonds": ["Ir–Si 2.42 Å, order 0.74", "Ir–H 1.62 Å, order 0.73"], "charges_e": ["Ir -0.19"], "dipole_D": 1.65, "symmetry_number": 1}}, "the_parted_bond_in_the_product": "Si–H 2.64 Å, order 0.09", "reaction_enthalpy_at_298_K_kJ_mol": {"ωB97M-V": -157.8, "PW6B95-D3(BJ)": -137.4, "PBE0-D3(BJ)": -158.6, "r²SCAN-D4": -153.2, "range": "21.2 kJ/mol, 14% of their mean size", "signs": "agree"}, "of_which_zero_point_kJ_mol": 11.0, "reaction_entropy_at_298_K_J_mol_K": -160.9, "ωB97M-V_reaction_free_energy_at_1_bar_kJ_mol": {"100 °C": -97.4, "200 °C": -81.0, "300 °C": -64.8, "400 °C": -48.7}, "paths": [{"whole_spin": "singlet", "tries": 64, "path": "The lowest found. A lower one may exist.", "stages": [{"no_barrier": "On the potential the free reactants can fall together into the product with no barrier. ωB97X-D3(BJ) single points at 23 places on that approach, from +5 to -185 kJ/mol over those molecules in their lowest spins, show none over 4 kJ/mol, though one between two of them wouldn't show, and that functional and basis tend to bind more than ωB97M-V does."}]}], "rates": {"no_saddle": "The methods enter only by the reaction's free energy, so their agreement says nothing of the rate's error.", "°C": [100, 200, 300, 400], "log10_rate_constant_cm3_per_molecule_and_s": {"hard spheres": [-9.4, -9.3, -9.3, -9.3]}, "ωB97M-V_log10_chance_per_collision": [0.0, 0.0, 0.0, 0.0], "ωB97M-V_limited_at_300_°C_by": "the reactants' meeting, so this is only a ceiling, and the need to line up can make the real rate far lower"}, "doubts": ["A single product has to lose its energy in collisions, so at a reactor's low pressure the rate can be far lower, or the product may fall apart in another way."], "run_times": ["search over shapes, conformers and spins, with the learned potential OrbMol-v2, 3 runs (5 to 19 atoms): 13 to 51 s each on 4 vCPUs (AMD EPYC, Intel Xeon).", "ωB97X-D3(BJ) relaxations and vibrations, and single points in four functionals, in PySCF, 2 runs (14 to 19 atoms): 2,361 to 5,899 s each on 32 vCPUs (AMD EPYC).", "ωB97X-D3(BJ) relaxations and vibrations, and single points in four functionals, in PySCF (5 atoms): 24 s on 4 vCPUs (AMD EPYC).", "search for a reaction's path, with the learned potential OrbMol-v2 (19 atoms): 497 s on 16 vCPUs (AMD EPYC).", "ωB97X-D3(BJ) single points along a path, in PySCF (19 atoms): 2,240 s on 32 vCPUs (AMD EPYC)."]}